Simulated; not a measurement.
{"material": "P4/nmm BiOF(001) on Fm-3m PbSe(100)", "family": "junctions of semiconductors and insulators", "design": {"substrate": "PbSe", "film": "BiOF", "fit": 1}, "method": "One abrupt interface between two stoichiometric slabs in vacuum, at 0 K, with the film strained to the substrate. Indices are on the axes of each space group's standard setting. Each crystal was relaxed beforehand in r²SCAN+rVV10 in VASP. The learned potential PET-MAD ranked its faces and endings, and with D3 chose the arrangement, and but for magnetic metals and some other magnets set the film's thinning and inner displacements and each slab's far face, which DFT holds as they are. r²SCAN+rVV10 in our DFT code (PAW, 480 eV, dipole correction) relaxed up to 6 Å on each side of the interface, and the same atoms of each slab alone, for up to three pairs of endings. The values are those of the pair with the highest work of separation less the cost of its two cuts, which is the potential's less what the bare slabs gain in DFT. Band edges are those of the unstrained bulk crystals in HSE06, plus any spin–orbit shift, lined up by the atoms' potentials in each slab's middle, and followed to the interface along any field there. The spin–orbit shifts of PbSe and BiOF are HSE06's own, on that build. They're how far the whole zone's edges move, against the mean potential, when the coupling is turned on.", "check_against_measurements": {"summary": "The valence offsets were compared with published measurements on 103 pairs, whatever face was measured, and the conduction offsets on 40, many of them derived from measured gaps. They were 0.91 and 0.93 eV off (root mean square). Half of the valence offsets were within 0.38 eV, but 19 missed by over 1 eV, and the worst by 3.9 eV. Sorted afterwards, those with a face that is said to be made neutral by a partly filled plane, or with a warning of a field, did no better than predicting no change, and those with a gap of over 6 eV were about 1.2 eV off. The work and the dipole are unchecked. About a fifth of the library was added after this comparison: most of its magnets, ordered alloys and semimetals, every crystal of over 24 atoms, and those with Pr, Nd or a noble gas.", "properties": {"valence offset": {"bar": "missed, with a mean error in a change of 0.92 eV, against a bar of 0.35 and 1.76 for predicting no change", "least_change_taken_as_resolved": "0.95 eV"}, "conduction offset": {"bar": "missed, with a mean error in a change of 0.70 eV, against a bar of 0.35 and 1.42 for predicting no change", "least_change_taken_as_resolved": "0.95 eV"}}}, "known_limit": "Our DFT code often warns that a k-mesh, which is shifted off Γ, lacks the crystal's symmetry. For 107 bulk crystals with that warning, the HSE06 gaps were within 0.1 eV of VASP's. Its effect on the slabs is untested.", "warnings": ["Nothing tests how far the two crystals would react in time, or whether this interface could be grown. Other faces, endings or oxygen contents can give very different values."], "caution": "Some of these results are doubtful; see the notes after them.", "substrate": {"formula": "PbSe", "space_group": "Fm-3m", "lattice_lengths_A": [6.145, 6.145, 6.145], "face": "(100)", "cells_in_the_ending": 1, "outer_planes_before_relaxing": "PbSe, PbSe at 3.1 Å", "on_the_relaxed_bare_face": "each element's outermost atom lies at a depth of 0.0 Å for Se and 0.0 Å for Pb", "hse06_gap_eV": 0.15, "r2scan_rvv10_gap_without_spin_orbit_coupling_eV": 0.57, "spin_orbit_coupling_included": true, "bare_ionisation_energy_eV": 4.46, "bare_electron_affinity_eV": 4.3}, "film": {"formula": "BiOF", "space_group": "P4/nmm", "lattice_lengths_A": [3.729, 3.729, 6.179], "face": "(001)", "cells_in_the_ending": 1, "outer_planes_before_relaxing": "F, Bi at 0.8 Å, O₂ at 2.1 Å", "on_the_relaxed_bare_face": "each element's outermost atom lies at a depth of 0.0 Å for F, 0.8 Å for Bi and 2.1 Å for O", "note": "The lattice lengths are the unstrained crystal's, and the bare levels the strained film's.", "hse06_gap_eV": 4.09, "r2scan_rvv10_gap_without_spin_orbit_coupling_eV": 3.78, "spin_orbit_coupling_included": true, "bare_ionisation_energy_eV": 7.5, "bare_electron_affinity_eV": 3.42}, "fit": "5 cells of BiOF(001) on 4 of PbSe(100), with [2-10] along [011], in 75.5 Å² and 154 atoms; the film is strained by +4.2% and +4.2% in the plane and −4.1% along its normal", "values": {"valence_offset_eV": -3.31, "conduction_offset_eV": 0.62, "work_of_separation_J_per_m2": 0.45, "shortest_distance_across_A": 2.56, "interface_dipole_eV": -0.26, "alignment": "straddling (type I), with the lower conduction edge in PbSe and the higher valence edge in PbSe"}, "standard_errors": {}, "definitions": {"valence_offset_eV": "The film's valence edge less the substrate's.", "conduction_offset_eV": "The film's conduction edge less the substrate's.", "work_of_separation_J_per_m2": "The energy to part the interface into two relaxed slabs, with the film still strained.", "shortest_distance_across_A": "The shortest distance between an atom of the substrate and one of the film.", "interface_dipole_eV": "How far joining raises the film's levels against the substrate's, from where a common vacuum level puts them."}, "search": ["the learned potential PET-MAD, with D3's dispersion, relaxed 32 placings, and has a work of separation of 0.51 J/m² for this one", "PbSe ends, before relaxing and in one cell of its face, in PbSe, PbSe at 3.1 Å", "BiOF ends, before relaxing and in one cell of its face, in F, Bi at 0.8 Å, O₂ at 2.1 Å"], "other_endings": [], "bonding": "shortest distance across 2.56 Å (F–Pb, the film's atom first); contacts within 1.17 times their covalent radii and 0.7 Å of both atoms' shortest: none", "structure": {"cell_A": [[8.69, 0.0, 0.0], [0.0, 8.69, 0.0], [0.0, 0.0, 53.76]], "symbols": "Pb Se Pb Se Pb Se Pb Se Pb Se Pb Se Pb Se Pb Se Pb Se Pb Se Pb Se Pb Se Pb Se Pb Se Pb Se Pb Se Pb Se Pb Se Pb Se Pb Se Pb Se Pb Se Pb Se Pb Se Pb Se Pb Se Pb Se Pb Se Pb Se Pb Se Pb Se Pb Se F Bi O O Bi F F Bi O O Bi F F Bi O O Bi F F Bi O O Bi F F Bi O O Bi F F Bi O O Bi F F Bi O O Bi F F Bi O O Bi F F Bi O O Bi F F Bi O O Bi F F Bi O O Bi F F Bi O O Bi F F Bi O O Bi F F Bi O O Bi F F Bi O O Bi F", "substrate_atoms": 64, "positions_from_the_learned_potential_A": [[2.17, 2.17, 6.75], [8.69, 8.68, 6.73], [8.69, 8.69, 9.63], [2.17, 2.17, 9.64], [2.17, 2.17, 12.84], [0.0, 0.0, 12.84], [0.0, 0.0, 15.91], [2.17, 2.17, 15.91], [2.17, 2.17, 18.98], [0.0, 0.0, 18.98], [0.0, 0.0, 22.06], [2.17, 2.17, 22.06], [2.15, 2.15, 25.27], [8.69, 8.67, 25.11], [0.01, 0.01, 28.16], [2.13, 2.15, 28.18], [2.17, 6.52, 6.75], [8.69, 4.34, 6.73], [8.69, 4.34, 9.63], [2.17, 6.51, 9.64], [2.17, 6.52, 12.84], [0.0, 4.35, 12.84], [0.0, 4.35, 15.91], [2.17, 6.52, 15.91], [2.17, 6.52, 18.98], [0.0, 4.35, 18.98], [0.0, 4.35, 22.06], [2.17, 6.52, 22.06], [2.2, 6.53, 25.27], [0.0, 4.35, 25.25], [8.67, 4.43, 28.17], [2.24, 6.55, 28.16], [6.51, 2.17, 6.75], [4.34, 8.68, 6.73], [4.34, 8.69, 9.63], [6.51, 2.17, 9.64], [6.52, 2.17, 12.84], [4.35, 0.0, 12.84], [4.35, 0.0, 15.91], [6.52, 2.17, 15.91], [6.52, 2.17, 18.98], [4.35, 0.0, 18.98], [4.35, 0.0, 22.06], [6.52, 2.17, 22.06], [6.53, 2.15, 25.25], [4.36, 8.69, 25.12], [4.38, 8.64, 28.13], [6.55, 2.16, 28.19], [6.51, 6.52, 6.75], [4.34, 4.34, 6.73], [4.34, 4.34, 9.63], [6.51, 6.51, 9.64], [6.52, 6.52, 12.84], [4.35, 4.35, 12.84], [4.35, 4.35, 15.91], [6.52, 6.52, 15.91], [6.52, 6.52, 18.98], [4.35, 4.35, 18.98], [4.35, 4.35, 22.06], [6.52, 6.52, 22.06], [6.52, 6.52, 25.27], [4.35, 4.32, 25.26], [4.32, 4.17, 28.16], [6.52, 6.52, 28.24], [0.54, 3.04, 47.03], [3.34, 2.8, 46.16], [2.4, 4.29, 44.89], [1.52, 1.68, 44.89], [0.7, 3.56, 43.66], [3.17, 2.25, 42.75], [0.63, 3.35, 41.03], [3.27, 2.53, 40.17], [2.39, 4.25, 38.94], [1.52, 1.65, 38.94], [0.66, 3.4, 37.7], [3.25, 2.49, 36.84], [0.89, 3.1, 35.08], [3.07, 2.54, 34.19], [2.39, 4.25, 32.91], [1.49, 1.58, 32.95], [0.43, 3.55, 31.76], [3.88, 2.79, 30.74], [2.28, 8.26, 47.03], [5.08, 8.02, 46.16], [4.14, 0.81, 44.89], [3.26, 6.9, 44.89], [2.44, 0.09, 43.66], [4.91, 7.46, 42.75], [2.37, 8.57, 41.03], [5.01, 7.74, 40.17], [4.13, 0.78, 38.94], [3.26, 6.86, 38.94], [2.39, 8.61, 37.7], [4.99, 7.7, 36.84], [2.38, 8.25, 35.05], [5.13, 7.79, 34.27], [4.07, 0.86, 32.94], [3.21, 6.86, 32.81], [2.35, 8.63, 31.74], [4.74, 8.46, 30.61], [5.75, 1.3, 47.03], [8.56, 1.06, 46.16], [7.61, 2.55, 44.89], [6.73, 8.64, 44.89], [5.91, 1.83, 43.66], [8.38, 0.51, 42.75], [5.85, 1.62, 41.03], [8.48, 0.79, 40.17], [7.6, 2.52, 38.94], [6.74, 8.6, 38.94], [5.87, 1.66, 37.7], [8.46, 0.75, 36.84], [6.01, 1.22, 35.09], [8.37, 0.81, 34.2], [7.58, 2.55, 33.09], [6.72, 8.59, 32.88], [5.7, 1.68, 31.67], [8.61, 0.15, 30.64], [7.49, 6.52, 47.03], [1.61, 6.28, 46.16], [0.66, 7.76, 44.89], [8.47, 5.16, 44.89], [7.65, 7.04, 43.66], [1.43, 5.73, 42.75], [7.58, 6.83, 41.03], [1.53, 6.01, 40.17], [0.65, 7.73, 38.94], [8.47, 5.12, 38.94], [7.61, 6.87, 37.7], [1.51, 5.96, 36.84], [7.21, 6.99, 35.07], [1.71, 6.12, 34.27], [0.64, 7.69, 32.95], [8.43, 5.11, 33.1], [7.69, 6.86, 31.7], [0.9, 5.64, 30.8], [4.02, 4.78, 47.03], [6.82, 4.54, 46.16], [5.88, 6.02, 44.89], [4.99, 3.42, 44.89], [4.17, 5.3, 43.66], [6.65, 3.99, 42.75], [4.11, 5.09, 41.03], [6.74, 4.27, 40.17], [5.87, 5.99, 38.94], [5.0, 3.39, 38.94], [4.13, 5.13, 37.7], [6.72, 4.23, 36.84], [3.86, 5.37, 35.05], [6.69, 4.33, 34.21], [5.81, 5.98, 32.96], [4.98, 3.44, 33.05], [4.14, 5.06, 31.8], [7.05, 4.17, 30.92]], "relaxed_positions_A": [[2.17, 2.17, 6.75], [8.69, 8.68, 6.73], [8.69, 8.69, 9.63], [2.17, 2.17, 9.64], [2.17, 2.17, 12.84], [0.0, 0.0, 12.84], [0.0, 0.0, 15.91], [2.17, 2.17, 15.91], [2.17, 2.17, 18.98], [0.0, 0.0, 18.98], [0.0, 0.0, 22.06], [2.17, 2.17, 22.06], [2.15, 2.15, 25.22], [8.68, 8.68, 25.12], [0.0, 0.02, 28.11], [2.12, 2.16, 28.17], [2.17, 6.52, 6.75], [8.69, 4.34, 6.73], [8.69, 4.34, 9.63], [2.17, 6.51, 9.64], [2.17, 6.52, 12.84], [0.0, 4.35, 12.84], [0.0, 4.35, 15.91], [2.17, 6.52, 15.91], [2.17, 6.52, 18.98], [0.0, 4.35, 18.98], [0.0, 4.35, 22.06], [2.17, 6.52, 22.06], [2.19, 6.53, 25.22], [-0.0, 4.36, 25.22], [8.67, 4.43, 28.11], [2.24, 6.54, 28.15], [6.51, 2.17, 6.75], [4.34, 8.68, 6.73], [4.34, 8.69, 9.63], [6.51, 2.17, 9.64], [6.52, 2.17, 12.84], [4.35, 0.0, 12.84], [4.35, 0.0, 15.91], [6.52, 2.17, 15.91], [6.52, 2.17, 18.98], [4.35, 0.0, 18.98], [4.35, 0.0, 22.06], [6.52, 2.17, 22.06], [6.53, 2.15, 25.2], [4.36, 8.69, 25.12], [4.38, 8.64, 28.1], [6.54, 2.16, 28.2], [6.51, 6.52, 6.75], [4.34, 4.34, 6.73], [4.34, 4.34, 9.63], [6.51, 6.51, 9.64], [6.52, 6.52, 12.84], [4.35, 4.35, 12.84], [4.35, 4.35, 15.91], [6.52, 6.52, 15.91], [6.52, 6.52, 18.98], [4.35, 4.35, 18.98], [4.35, 4.35, 22.06], [6.52, 6.52, 22.06], [6.52, 6.52, 25.21], [4.35, 4.32, 25.22], [4.32, 4.21, 28.1], [6.52, 6.52, 28.23], [0.53, 3.03, 46.96], [3.33, 2.79, 46.1], [2.39, 4.27, 44.83], [1.5, 1.67, 44.83], [0.69, 3.55, 43.59], [3.16, 2.24, 42.68], [0.62, 3.34, 40.97], [3.26, 2.52, 40.1], [2.38, 4.24, 38.87], [1.51, 1.64, 38.87], [0.64, 3.38, 37.64], [3.24, 2.48, 36.77], [0.87, 3.11, 35.07], [3.08, 2.54, 34.13], [2.39, 4.27, 32.88], [1.5, 1.6, 32.9], [0.43, 3.56, 31.71], [3.83, 2.71, 30.77], [2.27, 8.24, 46.96], [5.07, 8.0, 46.1], [4.12, 0.8, 44.83], [3.24, 6.88, 44.83], [2.42, 0.07, 43.59], [4.9, 7.45, 42.68], [2.36, 8.56, 40.97], [4.99, 7.73, 40.1], [4.12, 0.77, 38.87], [3.25, 6.85, 38.87], [2.38, 8.6, 37.64], [4.97, 7.69, 36.77], [2.38, 8.31, 35.02], [5.1, 7.78, 34.18], [4.07, 0.84, 32.91], [3.22, 6.88, 32.78], [2.35, 8.64, 31.68], [4.78, 8.42, 30.63], [5.74, 1.29, 46.96], [8.55, 1.05, 46.1], [7.6, 2.54, 44.83], [6.72, 8.62, 44.83], [5.9, 1.81, 43.59], [8.37, 0.5, 42.68], [5.83, 1.6, 40.97], [8.47, 0.78, 40.1], [7.59, 2.5, 38.87], [6.72, 8.59, 38.87], [5.86, 1.65, 37.64], [8.45, 0.74, 36.77], [6.02, 1.28, 35.06], [8.36, 0.82, 34.15], [7.59, 2.56, 33.03], [6.72, 8.6, 32.86], [5.69, 1.67, 31.6], [8.58, 0.2, 30.66], [7.48, 6.51, 46.96], [1.59, 6.27, 46.1], [0.65, 7.75, 44.83], [8.46, 5.15, 44.83], [7.64, 7.03, 43.59], [1.42, 5.71, 42.68], [7.57, 6.82, 40.97], [1.52, 5.99, 40.1], [0.64, 7.72, 38.87], [8.46, 5.11, 38.87], [7.6, 6.86, 37.64], [1.5, 5.95, 36.77], [7.22, 6.96, 35.05], [1.67, 6.12, 34.18], [0.65, 7.7, 32.9], [8.43, 5.13, 33.07], [7.68, 6.88, 31.63], [0.91, 5.69, 30.83], [4.0, 4.77, 46.96], [6.81, 4.53, 46.1], [5.86, 6.01, 44.83], [4.98, 3.41, 44.83], [4.16, 5.29, 43.59], [6.63, 3.98, 42.68], [4.1, 5.08, 40.97], [6.73, 4.26, 40.1], [5.85, 5.98, 38.87], [4.98, 3.37, 38.87], [4.12, 5.12, 37.64], [6.71, 4.21, 36.77], [3.91, 5.35, 35.03], [6.68, 4.33, 34.16], [5.8, 5.99, 32.92], [4.97, 3.45, 32.99], [4.14, 5.06, 31.74], [7.03, 4.23, 30.98]], "largest_force_eV_per_A": 0.139}, "notes_on_the_results": {"warnings": ["Spin–orbit coupling may close or invert PbSe's gap, so its edges may be out by a few tenths of an eV.", "In the slab of BiOF, the elements' potentials have shifted from the bulk's by amounts that differ by 0.31 eV, and their mean places its edges.", "The comparison with measurements had no search of the whole zone, and took every spin–orbit shift from r²SCAN, so it doesn't test how the edges of PbSe and BiOF are found here."]}, "run_times": ["structure search with the learned potential PET-MAD and D3 (154 atoms): 449 s on 16 vCPUs (AMD EPYC).", "r²SCAN+rVV10 potentials and edges of a bulk crystal in our DFT code, 2 runs (2 to 6 atoms): 4 s each on 16 vCPUs (AMD EPYC).", "HSE06 band edges of a bulk crystal in our DFT code, 2 runs (2 to 6 atoms): 6 s each on 16 vCPUs (AMD EPYC).", "r²SCAN+rVV10 relaxation of a slab in our DFT code, 3 runs (64 to 154 atoms): 78 to 813 s each on 16 vCPUs (Intel Xeon).", "r²SCAN+rVV10 single point of a slab in our DFT code (154 atoms): 531 s on 60 vCPUs (Intel Xeon).", "r²SCAN+rVV10 single point of a slab in our DFT code, 2 runs (64 to 90 atoms): 47 to 137 s each on 16 vCPUs (AMD EPYC, Intel Xeon).", "HSE06 band edges of PbSe, at listed points and over the zone, in our DFT code (2 atoms): 9 s on 16 vCPUs (Intel Xeon).", "HSE06 band edges of PbSe over the zone, without and with spin–orbit coupling, each started from r²SCAN, in our DFT code (2 atoms): 41 s on 16 vCPUs (Intel Xeon).", "HSE06 band edges of BiOF, at listed points and over the zone, in our DFT code (6 atoms): 12 s on 16 vCPUs (AMD EPYC).", "HSE06 band edges of BiOF over the zone, without and with spin–orbit coupling, each started from r²SCAN, in our DFT code (6 atoms): 38 s on 16 vCPUs (Intel Xeon)."]}